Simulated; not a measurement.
{"film": "amorphous In–Ga–Zn oxide (In:Ga:Zn = 2:1:2)", "defect": "one H in an oxygen vacancy", "series": "Single H atoms in oxygen vacancies in amorphous In–Ga–Zn oxide (In:Ga:Zn = 2:1:2), from site to site", "method": "Plane-wave PAW DFT in our DFT code, at the one k-point (¼, ¼, ¼) and at the film's own fixed lattice. r²SCAN found the structures, with the middle of a smooth cutoff at 330 eV in the searches and then at 540 eV. HSE06, DD-PBE0 and HISS are single points at those structures, at 510 eV. DD-PBE0 has 1/ε∞ = 0.265 of exact exchange, by the film's calculated ε∞, and HISS is a double range-separated hybrid. An even number of electrons was relaxed without spin, and then tested for a lower magnetic state in r²SCAN, but in the hybrids only at saddles with a narrow gap. \"HSE06, relaxed\" is no single point, but has each structure converged again in HSE06. At each charge DFT relaxed starting structures about the site, and for a full shell that stayed there a learned potential proposed more. The lowest form at the site was taken, which needn't be the lowest in the cell. Where hops were searched, it then settled, step by step, into any lower minimum that it reaches with its electrons kept, either over less than 0.2 eV or, if that minimum is no hop away, by a way no higher than its lowest hop. Values are for the settled form unless they say otherwise. Only forms with the H on metal were searched, and a hydroxyl beside trapped electrons may lie lower. Further electrons count as the defect's if a metal within 4.2 Å of the H has a good share of them, so their trap may be a new bond beside it. Some starts at −1 moved metals or an O by 1 to 3 Å to make room for one, and how fast such a form arises is unknown. The learned potential followed up only the first round of those starts, and only where that gave a new or lower form. A hop moves an O or H by over 1.5 Å to another site, or changes what an H is bonded to. It keeps any trapped electrons at every minimum and saddle on its way, and in r²SCAN has a barrier back of at least 0.15 eV. Its barrier is r²SCAN's highest saddle over the start, with no zero-point energy or correction for images. Where it has several, those within 0.1 eV of that one were tested too, and some lower ones, as where its prefactor is large. Its rate adds the waiting time over any of them that lengthens the wait by a quarter or more in some method. An untested one may still be the slowest. A rate is along that one way, and counts no time in any minimum but the start. A hop's end may fall further. A single hop may be undone, so these aren't the activation energies of diffusion. Climbing-image nudged elastic bands (NEBs) ran towards the likeliest neighbouring minima. A saddle was sought at each hump, and any that converged was relaxed down both sides, until saddles, or NEBs with no hump, joined the two ends, or a few rounds had run. The lowest hops found are given, with each sort of end in turn. Rates are from harmonic transition-state theory with quantum modes and no thermal expansion, times Skodje and Truhlar's tunnelling factor for a parabolic barrier. A prefactor is one saddle's rate divided by exp(−barrier/kT), so it includes the zero-point energy, which the barrier leaves out. Every method's rate has r²SCAN's prefactor, in which any other mode within 15 cm⁻¹ of zero counts as 15. The modes are the whole cell's, at the lower cutoff. Structures and charges are r²SCAN's. In, Ga and Zn count as bonded to O within 2.65, 2.35 and 2.5 Å, and to H within 2.45, 2.2 and 2.25. A bond to O is broken or made if it passes that by 0.15 Å on both sides. Coordinates are in Å from the O, the vacant site, the H or the middle of two H.", "film's_making": "The film is modelled by 7 cubic, periodic and stoichiometric cells of 161 atoms, with no surface and no hydrogen of their own. A learned potential cooled each from a melt, at 10 K/ps from 1,900 to 700 K, at no pressure. 1 more of this film's cells was dropped for beginning to crystallise. r²SCAN relaxed the cells to zero pressure, though a cube keeps a shear stress of about 1 GPa, and aged them: it put a vacancy (neutral, and +2) or a proton at each O, or a hydride beside each metal atom, relaxed, undid that and relaxed again, and kept any form that was over 0.04 eV lower with no O–O or metal–metal bond. A wider search can still find lower ones. A sputtered or ALD film isn't made so, and its structure may differ.", "known_errors": "At 34 sites r²SCAN's search was repeated with twice the effort and another seed. Of their 50 lowest barriers, 37 stayed within 0.05 eV. The rest moved by a median of 24%, and three several-fold, mostly as the defect began in another form. At the full cutoff and with opposite finite differences, 12 hops' r²SCAN prefactors moved by 0.08 of a decade (root mean square; 20%), but the harmonic approximation itself wasn't tested. Converged again in cells eight times as large, in r²SCAN at the lower cutoff, 61 barriers moved by 0.10 eV (root mean square; 12% of their mean), and most where the defect rearranges the film widely. Nine more had saddles whose filled level lay over r²SCAN's conduction edge or within 0.3 eV of it, and at least four of those ionised. Even with their electrons kept at the defect, the nine fell by 25% on average (17% in HSE06 at those structures), and two by over 75%. At the same structures, 31 r²SCAN barriers differed in VASP by 0.05 eV (root mean square; 6%). Against the RPA at the same structures, 36 barriers of defects with H were on average 12% lower in r²SCAN, and 7 to 8% in HSE06 and DD-PBE0, while HISS's scattered by 12%. For 24 of bare vacancies, the root mean square difference was 5% in HSE06 and DD-PBE0, 10% in r²SCAN and 14% in HISS.", "lab_check": "We found no measured barrier or rate that is known to be this defect's, so these values are unchecked. Models of films' anneals and transistors' drift that were built on like calculations have missed their tests against measurements.", "cell": {"atoms": "In28 Ga14 Zn28 O91", "side_Å": 12.71, "film's_density_g/cm³": 6.03}, "site": "cell 2, site 93 (In2GaZn), an O that was chosen at random, apart from its cell's others", "charges": [{"charge": "+1", "start": {"vacant_O_site_in_the_perfect_film": {"its_metals_(and_how_many_O_each_has)": "Zn at 1.88 Å (4 O), Ga at 2.07 Å (5 O), In at 2.16 Å (6 O), In at 2.34 Å (6 O)", "Bader_charge_e": -1.3, "electron's_potential_energy_over_the_mean_at_O_eV": -0.06}, "hydrogen_is": "H on metal", "hydrogen": [{"nearest_O_Å": 2.597, "its_metals": "Zn at 1.60 Å (3 O), In at 2.18 Å (5 O)", "Bader_charge_e": -0.46}]}, "search": "36 relaxations at neighbouring places, 25 NEBs and 31 saddles", "hops": [{"hop": "from H on metal to a hydroxyl", "saddles_on_the_way": 1, "H_moves_Å": [2.09], "film's_change": {"furthest_move": "Zn by 1.07 Å", "move_over_0.5_Å": "1 Zn", "bonds_broken": "2 Zn–O", "bonds_made": "1 Zn–O"}, "saddle": {"its_unstable_mode_moves_most": "H", "hydrogen": [{"nearest_O_Å": 1.441, "next_O_Å": 2.76, "between_those_O_Å": 3.12, "nearest_O's_metals": "Ga at 1.90 Å (4 O), In at 2.20 Å (6 O), In at 2.31 Å (6 O)", "its_metals": "Zn at 1.63 Å (2 O)", "Bader_charge_e": 0.02}], "atoms_within_3.5_Å_of_the_moving_H_xyz": "H 0.00 0.00 0.00; O 1.08 0.08 0.95; Zn -0.06 -0.26 -1.61; In -2.64 -0.41 0.56; O -1.76 1.02 1.87; Ga 2.16 -1.48 0.99; In -0.29 -0.28 2.78; O -1.47 -1.81 1.89; O 1.29 -2.71 -0.13; O 1.50 0.12 -2.69; O 1.78 2.27 -1.15; In 2.28 1.92 0.96; O -1.08 3.23 -0.22; In -0.48 -3.31 0.77", "imaginary_wavenumber_cm⁻¹": 1108}, "end": {"hydrogen_is": "a hydroxyl", "hydrogen": [{"nearest_O_Å": 0.984, "next_O_Å": 2.78, "between_those_O_Å": 3.02, "nearest_O's_metals": "Ga at 1.94 Å (4 O), In at 2.24 Å (6 O), In at 2.55 Å (6 O)", "Bader_charge_e": 0.52}], "trapped_electrons": {"of_the_highest_filled_level": "Zn with 2 O has 24% (and gains 0.74 e), In with 5 O has 12% (and gains 0.37 e)", "closest_of_those_metals": "Zn–In at 2.94 Å, against 3.61 in the perfect film"}}, "end_over_the_start_eV": {"r²SCAN": 0.84, "HSE06": 0.81, "DD-PBE0": 0.83, "HISS": 1.03, "HSE06, relaxed": 0.8}, "barrier_eV": {"r²SCAN": 1.49, "HSE06": 1.61, "DD-PBE0": 1.64, "HISS": 1.87, "HSE06, relaxed": 1.6}, "barrier's_range_across_methods": {"eV": 0.37, "percent_of_their_mean": 23}, "zero-point_change_eV": -0.06, "rates": {"100 °C": {"prefactor_THz": 240.0, "log10_of_the_rate_per_second": {"r²SCAN": -5.8, "HSE06": -7.3, "DD-PBE0": -7.8, "HISS": -10.8, "HSE06, relaxed": -7.3}, "range_in_decades": 5.0, "H's_rate_over_D's": 2.7}, "250 °C": {"prefactor_THz": 110.0, "log10_of_the_rate_per_second": {"r²SCAN": -0.4, "HSE06": -1.4, "DD-PBE0": -1.8, "HISS": -3.9, "HSE06, relaxed": -1.4}, "range_in_decades": 3.6, "H's_rate_over_D's": 1.9}, "400 °C": {"prefactor_THz": 82.0, "log10_of_the_rate_per_second": {"r²SCAN": 2.7, "HSE06": 1.9, "DD-PBE0": 1.6, "HISS": -0.1, "HSE06, relaxed": 1.9}, "range_in_decades": 2.8, "H's_rate_over_D's": 1.7}}}, {"hop": "from H on metal to a hydroxyl", "saddles_on_the_way": 1, "H_moves_Å": [2.61], "film's_change": {"furthest_move": "Zn by 0.41 Å"}, "saddle": {"its_unstable_mode_moves_most": "H", "hydrogen": [{"nearest_O_Å": 1.376, "next_O_Å": 2.43, "between_those_O_Å": 2.76, "nearest_O's_metals": "Ga at 1.86 Å (4 O), Zn at 1.98 Å (4 O), In at 2.40 Å (6 O)", "its_metals": "Zn at 1.70 Å (3 O), Ga at 2.17 Å (4 O)", "Bader_charge_e": 0.05}], "atoms_within_3.5_Å_of_the_moving_H_xyz": "H 0.00 0.00 0.00; O -0.15 -0.66 -1.20; Zn 1.01 0.82 1.09; Ga -1.41 -1.63 -0.24; Zn 0.21 1.11 -2.01; O 2.27 0.56 -0.66; O -2.65 -0.84 0.77; O -0.56 -2.80 0.89; O -0.19 2.85 -0.96; In -1.90 -0.03 2.59; O 1.91 0.46 2.82; In -1.86 2.85 0.56", "imaginary_wavenumber_cm⁻¹": 1220}, "end": {"hydrogen_is": "a hydroxyl", "hydrogen": [{"nearest_O_Å": 1.019, "next_O_Å": 1.51, "between_those_O_Å": 2.51, "nearest_O's_metals": "Ga at 1.89 Å (4 O), Zn at 2.01 Å (4 O), In at 2.44 Å (6 O)", "Bader_charge_e": 0.63}], "trapped_electrons": {"of_the_highest_filled_level": "Zn with 3 O has 25% (and gains 0.58 e), In with 5 O has 14% (and gains 0.43 e)", "closest_of_those_metals": "Zn–In at 2.90 Å, against 3.61 in the perfect film"}}, "end_over_the_start_eV": {"r²SCAN": 0.44, "HSE06": 0.35, "DD-PBE0": 0.38, "HISS": 0.57, "HSE06, relaxed": 0.35}, "barrier_eV": {"r²SCAN": 1.53, "HSE06": 1.63, "DD-PBE0": 1.67, "HISS": 1.92, "HSE06, relaxed": 1.63}, "barrier's_range_across_methods": {"eV": 0.39, "percent_of_their_mean": 23}, "zero-point_change_eV": -0.07, "rates": {"100 °C": {"prefactor_THz": 620.0, "log10_of_the_rate_per_second": {"r²SCAN": -5.9, "HSE06": -7.2, "DD-PBE0": -7.8, "HISS": -11.2, "HSE06, relaxed": -7.2}, "range_in_decades": 5.3, "H's_rate_over_D's": 3.2}, "250 °C": {"prefactor_THz": 230.0, "log10_of_the_rate_per_second": {"r²SCAN": -0.4, "HSE06": -1.3, "DD-PBE0": -1.7, "HISS": -4.1, "HSE06, relaxed": -1.3}, "range_in_decades": 3.8, "H's_rate_over_D's": 2.0}, "400 °C": {"prefactor_THz": 160.0, "log10_of_the_rate_per_second": {"r²SCAN": 2.8, "HSE06": 2.0, "DD-PBE0": 1.7, "HISS": -0.2, "HSE06, relaxed": 2.0}, "range_in_decades": 2.9, "H's_rate_over_D's": 1.7}}}, {"hop": "from H on metal to a hydroxyl", "saddles_on_the_way": 1, "H_moves_Å": [2.73], "film's_change": {"furthest_move": "Zn by 0.47 Å", "bonds_broken": "1 Zn–O"}, "saddle": {"its_unstable_mode_moves_most": "H", "hydrogen": [{"nearest_O_Å": 1.376, "next_O_Å": 2.62, "between_those_O_Å": 3.12, "nearest_O's_metals": "Ga at 1.94 Å (5 O), Zn at 2.06 Å (5 O), In at 2.20 Å (5 O)", "its_metals": "Zn at 1.77 Å (3 O), In at 2.25 Å (5 O)", "Bader_charge_e": 0.04}], "atoms_within_3.5_Å_of_the_moving_H_xyz": "H 0.00 0.00 0.00; O -0.33 1.31 0.28; Zn 1.04 -1.31 -0.56; In -1.88 0.58 -1.09; Zn -0.21 1.11 2.33; O 2.49 0.40 -0.69; O -0.94 -0.81 2.33; O -0.13 0.61 -2.58; Ga 1.47 1.29 -1.96; O 1.98 -1.78 1.18; In -1.89 -2.21 1.05; Ga 0.11 3.19 0.23; O -3.21 -0.62 0.34; O 1.73 1.11 2.57; In 3.14 0.08 1.44", "imaginary_wavenumber_cm⁻¹": 1367}, "end": {"hydrogen_is": "a hydroxyl", "hydrogen": [{"nearest_O_Å": 0.979, "next_O_Å": 1.99, "between_those_O_Å": 2.92, "nearest_O's_metals": "Ga at 1.94 Å (5 O), Zn at 2.16 Å (5 O), In at 2.33 Å (5 O)", "Bader_charge_e": 0.58}], "trapped_electrons": {"of_the_highest_filled_level": "Zn with 2 O has 24% (and gains 0.59 e), In with 5 O has 14% (and gains 0.43 e)", "closest_of_those_metals": "Zn–In at 2.93 Å, against 3.61 in the perfect film"}}, "end_over_the_start_eV": {"r²SCAN": 0.42, "HSE06": 0.35, "DD-PBE0": 0.38, "HISS": 0.59, "HSE06, relaxed": 0.32}, "barrier_eV": {"r²SCAN": 1.59, "HSE06": 1.68, "DD-PBE0": 1.72, "HISS": 1.97, "HSE06, relaxed": 1.67}, "barrier's_range_across_methods": {"eV": 0.38, "percent_of_their_mean": 22}, "zero-point_change_eV": -0.08, "rates": {"100 °C": {"prefactor_THz": 590.0, "log10_of_the_rate_per_second": {"r²SCAN": -6.7, "HSE06": -7.9, "DD-PBE0": -8.4, "HISS": -11.8, "HSE06, relaxed": -7.8}, "range_in_decades": 5.1, "H's_rate_over_D's": 4.8}, "250 °C": {"prefactor_THz": 150.0, "log10_of_the_rate_per_second": {"r²SCAN": -1.1, "HSE06": -2.0, "DD-PBE0": -2.4, "HISS": -4.8, "HSE06, relaxed": -1.9}, "range_in_decades": 3.7, "H's_rate_over_D's": 2.3}, "400 °C": {"prefactor_THz": 94.0, "log10_of_the_rate_per_second": {"r²SCAN": 2.1, "HSE06": 1.4, "DD-PBE0": 1.1, "HISS": -0.8, "HSE06, relaxed": 1.5}, "range_in_decades": 2.8, "H's_rate_over_D's": 1.8}}}]}], "note_on_the_runs": "A run of rough relaxations has up to four, with the time of all and the steps of the longest.", "run_times": ["rough r²SCAN relaxations of a search, in our DFT code, 9 runs (161 atoms): 318 to 1,146 s each on 8 vCPUs (AMD EPYC, Intel Xeon).", "rough r²SCAN bands, with their saddles and descents, in our DFT code, 25 runs (161 atoms): 142 to 1,946 s each on 8 vCPUs (AMD EPYC, Intel Xeon).", "r²SCAN saddle search and single point, in our DFT code, 3 runs (161 atoms): 195 to 244 s each on 8 vCPUs (AMD EPYC).", "single points in HSE06, DD-PBE0, HISS, with the search for lower states, in our DFT code, 6 runs (161 atoms): 35 to 38 s each on one H200.", "HSE06 saddle search and single point, in our DFT code, 3 runs (161 atoms): 25 to 28 s each on one H200.", "r²SCAN relaxation and single point, in our DFT code, 3 runs (161 atoms): 140 to 151 s each on 8 vCPUs (AMD EPYC).", "HSE06 relaxation and single point, in our DFT code, 3 runs (161 atoms): 20 to 26 s each on one H200.", "the whole cell's rough r²SCAN force constants, by finite differences, in our DFT code, 4 runs (161 atoms): 143 to 153 s each on one H200."]}